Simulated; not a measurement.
{"formula": "Sc2Ti", "space_group": "C2/m", "property": "plasma frequency and Fermi velocity", "method": {"name": "r²SCAN", "program": "The DFT code and BoltzTraP2 26.3.1", "known_error": "In our tests on 28 metals, its plasma frequencies missed the measured ones by 13% in the median and were mostly too high, most of all in the magnets Fe and FeSn, at 1.7 and 2.6 times the measured."}, "notes": ["BoltzTraP2 interpolated the bands from 1156 irreducible k-points. The sums over the Fermi surface are at 300 K, without spin–orbit coupling, averaged over magnetic domains. The plasma frequency is Drude's, unscreened. All electrons are taken to have one mean free path λ, which isn't calculated. Correlations that make electrons heavier are left out.", "These are the figures of the magnetic order that is given, and can change much with that order.", "The remaining notes are on the crystal's structure and ground state.", "r²SCAN can give a metal moments that are too large, or that the real one lacks, and can choose the wrong order."], "caution": "The crystal's structure or ground state is in some doubt; see the notes after the results.", "structure": {"cell": {"a": 11.616, "b": 3.199, "c": 7.435, "beta": 103.93}, "sites": [["Sc", "4i", 0.1332, 0, 0.0278], ["Sc", "4i", 0.1837, 0, 0.6361], ["Ti", "4i", 0.4707, 0, 0.6884]], "relaxed_in": "r²SCAN", "starting_structure": "a guess, made by putting other elements into another crystal's structure, and relaxing or resizing it with learned potentials"}, "values": {"plasma_frequency_eV": 1.18, "rms_fermi_velocity_1e5_m_per_s": 1.39, "resistivity_times_mean_free_path_1e-16_ohm_m2": 53.6, "lowest_plasma_frequency_eV": 1.12, "highest_plasma_frequency_eV": 1.25, "resistivity_times_mean_free_path_along_best_axis_1e-16_ohm_m2": 46.6, "resistivity_times_mean_free_path_along_worst_axis_1e-16_ohm_m2": 62.3}, "ground_state": {"method": "r²SCAN", "program": "dft", "energy_above_hull_meV_per_atom": 64, "magnetic_order": "antiferromagnetic"}, "notes_on_the_results": {"notes": ["The plasma frequency is 1.25 eV at 4° from a, 1.17 at 4° from the normal to the ab plane and 1.12 along b, with a root mean square of 1.18. On their own k-mesh, these sums have 0.62 states per eV and atom at the Fermi level.", "The resistivity times λ is 46.6 × 10⁻¹⁶ Ω m² at 6° from a, 54.1 at 6° from the normal to the ab plane and 62.3 along b, with a harmonic mean of 53.6.", "The remaining notes are on the crystal's structure and ground state.", "In its magnetic order, a distortion strains the crystal by up to 0.5% and shifts atoms by up to 0.02 Å, which is averaged out in the structure that is given."]}, "run_times": {"this_property": ["r²SCAN single point with band energies, 6 runs (12 atoms, 384 k-points, spin-polarised): from 45 s (bands at 162 k-points) to 2.0 min (bands at 320 k-points) on 16 vCPUs (AMD EPYC), summing to 9.9 min.", "BoltzTraP2, band interpolation and Boltzmann transport, 3 runs (12 atoms, 22 bands): from 4 s (162 irreducible k-points) to 9 s (1,156 irreducible k-points) on 4 vCPUs (AMD EPYC), summing to 18 s.", "Together these used 2.7 vCPU-hours."]}}